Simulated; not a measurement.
{"formula": "Ca4Pt4Ge3", "space_group": "C2/c", "property": "plasma frequency and Fermi velocity", "method": {"name": "r²SCAN", "program": "The DFT code and BoltzTraP2 26.3.1", "known_error": "In our tests on 28 metals, its plasma frequencies missed the measured ones by 13% in the median and were mostly too high, most of all in the magnets Fe and FeSn, at 1.7 and 2.6 times the measured."}, "notes": ["BoltzTraP2 interpolated the bands from 2684 irreducible k-points. The sums over the Fermi surface are at 300 K, without spin–orbit coupling. The plasma frequency is Drude's, unscreened. All electrons are taken to have one mean free path λ, which isn't calculated. Correlations that make electrons heavier are left out."], "values": {"plasma_frequency_eV": 2.1, "rms_fermi_velocity_1e5_m_per_s": 3.54, "resistivity_times_mean_free_path_1e-16_ohm_m2": 43.3, "lowest_plasma_frequency_eV": 1.57, "highest_plasma_frequency_eV": 2.81, "resistivity_times_mean_free_path_along_best_axis_1e-16_ohm_m2": 26.6, "resistivity_times_mean_free_path_along_worst_axis_1e-16_ohm_m2": 67.9}, "structure": {"cell": {"a": 21.157, "b": 5.709, "c": 7.966, "beta": 110.35}, "sites": [["Ca", "8f", 0.0679, 0.139, 0.1758], ["Ca", "8f", 0.1703, 0.3783, 0.9088], ["Pt", "8f", 0.0615, 0.357, 0.5268], ["Pt", "8f", 0.2192, 0.1392, 0.3237], ["Ge", "4e", 0, 0.617, 0.25], ["Ge", "8f", 0.1709, 0.1332, 0.5707]], "relaxed_in": "r²SCAN", "starting_structure": "a guess, made by putting other elements into another crystal's structure, and relaxing or resizing it with learned potentials"}, "ground_state": {"method": "r²SCAN", "program": "dft", "energy_above_hull_meV_per_atom": 0, "magnetic_order": "none"}, "notes_on_the_results": {"notes": ["The plasma frequency is 2.81 eV at 14° from [10−1], 1.68 along b and 1.57 at 32° from the normal to the ab plane, with a root mean square of 2.10. On their own k-mesh, these sums have 0.28 states per eV and atom at the Fermi level.", "The resistivity times λ is 26.6 × 10⁻¹⁶ Ω m² at 14° from [10−1], 59.1 along b and 67.9 at 31° from the normal to the ab plane, with a harmonic mean of 43.3."]}, "run_times": {"this_property": ["r²SCAN single point with band energies, 13 runs (22 atoms, 135 k-points): from 29 s (bands at 58 k-points) to 2.0 min (bands at 671 k-points) on 16 vCPUs, summing to 15 min.", "BoltzTraP2, band interpolation and Boltzmann transport, 5 runs (22 atoms, 8 bands): from 3 s (58 irreducible k-points) to 47 s (2,684 irreducible k-points) on 4 vCPUs (AMD EPYC), summing to 63 s.", "Together these used 4.1 vCPU-hours."]}}